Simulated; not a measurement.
{"material": "P6₃/mmc Ti(0001) on R-3m B₆P(0001)", "family": "metals on semiconductors and insulators", "design": {"substrate": "B6P", "film": "Ti", "fit": 1}, "method": "One abrupt interface between two stoichiometric slabs in vacuum, at 0 K, with the film strained to the substrate. Indices are on the axes of each space group's standard setting. Each crystal was relaxed beforehand in r²SCAN+rVV10 in VASP. The learned potential PET-MAD ranked its faces and endings, and with D3 chose the arrangement, and but for magnetic metals and some other magnets set the film's thinning and inner displacements and each slab's far face, which DFT holds as they are. r²SCAN+rVV10 in our DFT code (PAW, 480 eV, dipole correction) relaxed up to 6 Å on each side of the interface, and the same atoms of each slab alone, for up to three pairs of endings. The values are those of the pair with the highest work of separation less the cost of its two cuts, which is the potential's less what the bare slabs gain in DFT. Band edges are those of the unstrained bulk crystals in HSE06, plus any spin–orbit shift from r²SCAN in VASP, lined up by the atoms' potentials in each slab's middle, and followed to the interface along any field there.", "check_against_measurements": {"summary": "The barriers were compared with published measurements on 249 pairs, whatever face was measured and with a pair's two barriers related by its measured gap, and were 0.45 eV off for electrons and 0.53 for holes (root mean square), with the largest misses on wide gaps. Their differences between two substrates under one metal beat predicting none, though for electrons only narrowly without the gaps of over 5 eV, but those between two metals on one substrate didn't: they were 0.44 eV off against 0.38, though 70% of those measured at 0.2 eV or more had the right sign. The works were compared with those of 62 pairs, mostly from liquid drops on ceramics or glass and then raised by 28% (the median by which the solid metals' calculated surface energies exceed their liquids' measured surface tensions), and were 0.76 J/m² too high on average, most of all on nitrides, SiC and diamond, and their differences were worse than predicting none (1.04 against 0.54 J/m²). The dipole is unchecked. Where two metals' barriers were calculated to differ by 0.65 eV or more, the measured difference was typically a third of that, so a ranking of metals is the calculation's, and may not hold in real contacts. The 25 electron barriers that were calculated at 0.6 eV or less, with 1.5 eV or more for holes, were 0.5 eV too low on average. About a fifth of the library was added after this comparison: most of its magnets, ordered alloys and semimetals, every crystal of over 24 atoms, and those with Pr, Nd or a noble gas. Eleven electron barriers with those metals, seven of them Cr's, were then 0.77 eV off, or 0.43 without Cr on BN, which was 2.2 eV too low. Three more were stopped unfinished.", "properties": {"electron barrier": {"bar": "missed, with an error in a change of substrate of 0.63 eV, against a bar of 0.40 and 1.31 for predicting no change", "least_change_taken_as_resolved": "0.65 eV"}, "hole barrier": {"bar": "missed, with an error in a change of substrate of 0.80 eV, against a bar of 0.40 and 1.71 for predicting no change", "least_change_taken_as_resolved": "0.8 eV"}}, "failed": {"a barrier's change between two metals on one substrate": "an error of 0.44 eV, against a bar of 0.40 and 0.38 for predicting no change", "work of separation": "an error in a change of 1.04 J/m², against a bar of 0.45 and 0.54 for predicting no change"}}, "known_limit": "Against measurements of liquid metals on crystals with a gap, this method's works of separation did worse than predicting no change. They are those of ideal, clean faces, and can be many times the measured ones, above all on diamond, SiC and nitrides.", "warnings": ["Nothing tests how far the two crystals would react in time, or whether this interface could be grown. Other faces, endings or oxygen contents can give very different values."], "substrate": {"formula": "B6P", "space_group": "R-3m", "lattice_lengths_A": [5.972, 5.972, 11.814], "face": "(0001)", "cells_in_the_ending": 1, "outer_planes_before_relaxing": "B₃, P at 0.5 Å, B₃ at 1.1 Å, B₃ at 1.7 Å", "on_the_relaxed_bare_face": "each element's outermost atom lies at a depth of 0.0 Å for B and 0.2 Å for P", "hse06_gap_eV": 3.2, "r2scan_rvv10_gap_without_spin_orbit_coupling_eV": 2.64, "spin_orbit_coupling_included": false, "bare_ionisation_energy_eV": 6.99, "bare_electron_affinity_eV": 3.79}, "film": {"formula": "Ti", "space_group": "P6_3/mmc", "lattice_lengths_A": [2.93, 2.93, 4.638], "face": "(0001)", "cells_in_the_ending": 1, "outer_planes_before_relaxing": "Ti, Ti at 2.3 Å", "note": "The lattice lengths are the unstrained crystal's, and the bare levels the strained film's.", "bare_work_function_eV": 4.58}, "fit": "4 cells of Ti(0001) on 1 of B₆P(0001), with [2-1-10] along [11-20], in 30.9 Å² and 90 atoms; the film is strained by +1.9% and +1.9% in the plane and −1.1% along its normal", "values": {"electron_barrier_eV": 1.02, "hole_barrier_eV": 2.18, "work_of_separation_J_per_m2": 5.51, "shortest_distance_across_A": 2.32, "interface_dipole_eV": -0.23}, "standard_errors": {}, "definitions": {"electron_barrier_eV": "The substrate's conduction edge less the Fermi level.", "hole_barrier_eV": "The Fermi level less the substrate's valence edge.", "work_of_separation_J_per_m2": "The energy to part the interface into two relaxed slabs, with the film still strained.", "shortest_distance_across_A": "The shortest distance between an atom of the substrate and one of the film.", "interface_dipole_eV": "How far joining raises the film's levels against the substrate's, from where a common vacuum level puts them."}, "search": ["the learned potential PET-MAD, with D3's dispersion, relaxed 32 placings, and has a work of separation of 6.00 J/m² for this one", "B₆P ends, before relaxing and in one cell of its face, in B₃, P at 0.5 Å, B₃ at 1.1 Å, B₃ at 1.7 Å", "Ti ends, before relaxing and in one cell of its face, in Ti, Ti at 2.3 Å"], "other_endings": [], "bonding": "shortest distance across 2.32 Å (Ti–B, the film's atom first); contacts within 1.17 times their covalent radii and 0.7 Å of both atoms' shortest: Ti–B 38.8 per nm² at 2.32–2.82 Å, Ti–P 9.7 per nm² at 2.71 Å", "structure": {"cell_A": [[5.972, 0.0, 0.0], [-2.986, 5.172, 0.0], [0.0, 0.0, 43.2]], "symbols": "B B B P B B B B B B P B B B B B B P B B B B B B P B B B B B B P B B B B B B P B B B B B B P B B B B B B P B B B B B B P B B B B B B P B B B Ti Ti Ti Ti Ti Ti Ti Ti Ti Ti Ti Ti Ti Ti Ti Ti Ti Ti Ti Ti", "substrate_atoms": 70, "positions_from_the_learned_potential_A": [[-0.0, 0.94, 7.16], [2.18, 4.71, 7.15], [-2.18, 4.71, 7.15], [2.98, 1.72, 7.31], [2.99, 3.47, 8.05], [1.47, 0.85, 8.05], [4.5, 0.85, 8.05], [-0.0, 1.65, 8.71], [1.56, 4.35, 8.71], [-1.56, 4.35, 8.71], [-0.0, 3.45, 9.26], [2.99, 4.09, 9.74], [0.93, 0.54, 9.75], [5.04, 0.54, 9.75], [2.99, 2.81, 10.91], [2.04, 1.18, 10.91], [3.93, 1.18, 10.91], [0.0, 3.45, 11.49], [2.99, 0.11, 11.96], [4.38, 2.53, 11.96], [1.59, 2.53, 11.96], [2.99, 3.33, 12.63], [1.59, 0.92, 12.63], [4.38, 0.92, 12.63], [0.0, -0.0, 13.14], [2.99, 0.64, 13.68], [3.92, 2.27, 13.68], [2.05, 2.27, 13.68], [0.0, 4.53, 14.84], [-0.94, 2.91, 14.84], [0.94, 2.91, 14.84], [0.0, -0.0, 15.38], [0.0, 1.84, 15.89], [1.39, 4.25, 15.89], [-1.39, 4.25, 15.89], [0.0, 5.06, 16.57], [-1.39, 2.64, 16.57], [1.39, 2.64, 16.57], [2.99, 1.72, 17.08], [0.0, 2.37, 17.62], [0.94, 3.99, 17.62], [-0.94, 3.99, 17.62], [0.0, 1.08, 18.78], [2.05, 4.63, 18.78], [-2.05, 4.63, 18.78], [2.99, 1.72, 19.32], [2.99, 3.56, 19.83], [1.39, 0.81, 19.83], [4.58, 0.81, 19.83], [0.0, 1.61, 20.51], [1.59, 4.37, 20.51], [-1.59, 4.37, 20.51], [-0.0, 3.45, 20.97], [2.99, 4.08, 21.55], [0.94, 0.54, 21.55], [5.03, 0.54, 21.55], [2.98, 2.8, 22.71], [2.05, 1.18, 22.71], [3.92, 1.18, 22.71], [-0.0, 3.45, 23.19], [2.99, 0.09, 23.75], [4.4, 2.54, 23.75], [1.57, 2.54, 23.75], [2.99, 3.36, 24.46], [1.57, 0.91, 24.46], [4.4, 0.91, 24.46], [-2.99, 5.17, 25.07], [2.99, 0.63, 25.42], [3.93, 2.27, 25.42], [2.04, 2.27, 25.42], [1.48, 0.85, 36.05], [2.98, 1.71, 33.91], [1.49, 0.85, 31.57], [2.98, 1.71, 29.38], [1.48, 0.85, 27.11], [4.46, 0.85, 36.05], [-0.0, 1.71, 33.91], [4.47, 0.85, 31.57], [-0.0, 1.78, 29.24], [4.49, 0.85, 27.11], [-0.02, 3.44, 36.05], [1.49, 4.3, 33.91], [-0.0, 3.43, 31.57], [1.43, 4.27, 29.24], [-0.0, 3.44, 26.72], [2.97, 3.44, 36.05], [-1.5, 4.3, 33.91], [2.98, 3.43, 31.57], [-1.44, 4.27, 29.24], [2.99, 3.45, 27.11]], "relaxed_positions_A": [[-0.0, 0.94, 7.16], [2.18, 4.71, 7.15], [-2.18, 4.71, 7.15], [2.98, 1.72, 7.31], [2.99, 3.47, 8.05], [1.47, 0.85, 8.05], [4.5, 0.85, 8.05], [-0.0, 1.65, 8.71], [1.56, 4.35, 8.71], [-1.56, 4.35, 8.71], [-0.0, 3.45, 9.26], [2.99, 4.09, 9.74], [0.93, 0.54, 9.75], [5.04, 0.54, 9.75], [2.99, 2.81, 10.91], [2.04, 1.18, 10.91], [3.93, 1.18, 10.91], [0.0, 3.45, 11.49], [2.99, 0.11, 11.96], [4.38, 2.53, 11.96], [1.59, 2.53, 11.96], [2.99, 3.33, 12.63], [1.59, 0.92, 12.63], [4.38, 0.92, 12.63], [0.0, 0.0, 13.14], [2.99, 0.64, 13.68], [3.92, 2.27, 13.68], [2.05, 2.27, 13.68], [0.0, 4.53, 14.84], [-0.94, 2.91, 14.84], [0.94, 2.91, 14.84], [0.0, 0.0, 15.38], [0.0, 1.84, 15.89], [1.39, 4.25, 15.89], [-1.39, 4.25, 15.89], [0.0, 5.06, 16.57], [-1.39, 2.64, 16.57], [1.39, 2.64, 16.57], [2.99, 1.72, 17.08], [0.0, 2.37, 17.62], [0.94, 3.99, 17.62], [-0.94, 3.99, 17.62], [0.0, 1.08, 18.78], [2.05, 4.63, 18.78], [-2.05, 4.63, 18.78], [2.99, 1.72, 19.32], [2.99, 3.56, 19.83], [1.39, 0.81, 19.83], [4.58, 0.81, 19.83], [0.0, 1.61, 20.51], [1.59, 4.37, 20.51], [-1.59, 4.37, 20.51], [0.0, 3.45, 21.0], [2.99, 4.09, 21.56], [0.94, 0.54, 21.56], [5.03, 0.54, 21.56], [2.99, 2.81, 22.73], [2.05, 1.18, 22.73], [3.92, 1.18, 22.73], [0.0, 3.45, 23.24], [2.99, 0.1, 23.77], [4.39, 2.54, 23.78], [1.58, 2.54, 23.78], [2.99, 3.36, 24.46], [1.57, 0.91, 24.46], [4.4, 0.91, 24.46], [-2.99, 5.17, 25.1], [2.99, 0.64, 25.45], [3.92, 2.27, 25.45], [2.05, 2.26, 25.46], [1.48, 0.86, 36.14], [2.99, 1.72, 34.0], [1.49, 0.86, 31.66], [2.99, 1.72, 29.42], [1.48, 0.85, 27.21], [4.47, 0.86, 36.14], [-0.0, 1.72, 34.0], [4.48, 0.86, 31.66], [0.0, 1.76, 29.35], [4.49, 0.85, 27.21], [-0.01, 3.45, 36.14], [1.49, 4.31, 34.0], [-0.0, 3.45, 31.66], [1.46, 4.29, 29.35], [-0.0, 3.45, 26.97], [2.98, 3.45, 36.14], [-1.49, 4.31, 34.0], [2.99, 3.45, 31.66], [-1.46, 4.29, 29.35], [2.99, 3.47, 27.21]], "largest_force_eV_per_A": 0.062}, "run_times": ["structure search with the learned potential PET-MAD and D3 (90 atoms): 247 s on 16 vCPUs (AMD EPYC).", "r²SCAN+rVV10 potentials and edges of a bulk crystal in our DFT code (14 atoms): 3 s on 16 vCPUs (AMD EPYC).", "HSE06 band edges of a bulk crystal in our DFT code (14 atoms): 8 s on 16 vCPUs (AMD EPYC).", "r²SCAN+rVV10 relaxation of a slab in our DFT code, 3 runs (20 to 90 atoms): 43 to 331 s each on 16 vCPUs (AMD EPYC, Intel Xeon).", "r²SCAN+rVV10 single point of a slab in our DFT code, 3 runs (20 to 90 atoms): 26 to 88 s each on 16 vCPUs (AMD EPYC)."]}